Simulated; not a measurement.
{"formula": "In2SiS3", "space_group": "P-1", "property": "Seebeck coefficient against doping and temperature", "of": {"carriers": "electrons"}, "method": {"name": "Boltzmann equation at a constant relaxation time, on HSE06's bands with spin–orbit coupling, as our own script fitted them to its levels and r²SCAN's", "program": "The DFT code and BoltzTraP2 26.3.1", "known_error": "In our tests on 16 doped crystals with gaps under 1 eV in r²SCAN, it missed 66 measured coefficients by 20 μV/K in the median, and nine in ten by under 70."}, "notes": ["BoltzTraP2 interpolated the bands from 596 k-points that symmetry leaves distinct, and misses further points near the edges by about 1 meV.", "Each mass is that of one parabolic band with as many electrons and the same conductivity or Seebeck coefficient. Those are of the electrons alone, and count the undoped crystal's own among them.", "The values without an axis are for grains of all orientations side by side. In so low a symmetry the axes are the conductivity's principal ones, which are found anew at each doping and temperature.", "While one sign of carrier conducts, the coefficient depends on how the relaxation time changes with energy, and not on its length. The second set of values has scattering in proportion to the density of states, which in doped crystals missed measurements by more, nearly always falling short, and sometimes had the wrong sign.", "The highest power factor is sought among the dopings of 10¹⁷ to 10²¹ per cm³ that give the coefficient the carriers' own sign, and leave the Fermi level within 0.5 eV of the gap.", "Doping only moves the Fermi level in the static crystal's bands, which is crude at 10²¹ per cm³. Phonon drag and polarons are left out, and whether the crystal can be so doped or so heated isn't calculated."], "caution": "Some of these results are doubtful; see the notes after them.", "structure": {"cell": {"a": 6.379, "b": 6.73, "c": 8.462, "alpha": 107.47, "beta": 94.14, "gamma": 116.65}, "sites": [["In", "2i", 0.0952, 0.361, 0.1767], ["In", "2i", 0.3612, 0.2504, 0.5639], ["Si", "2i", 0.4534, 0.0316, 0.1673], ["S", "2i", 0.1092, 0.9488, 0.2095], ["S", "2i", 0.279, 0.8249, 0.6094], ["S", "2i", 0.4385, 0.728, 0.9718]], "relaxed_in": "r²SCAN+rVV10", "starting_structure": "a guess, made by putting other elements into another crystal's structure, and relaxing or resizing it with learned potentials"}, "values": {"net_doping_per_cm3": [1e+18, 1e+19, 1e+20, 1e+21], "seebeck_coefficient_microvolt_per_K": {"300 K": [-503, -307, -128, -37], "600 K": [-591, -393, -203, -68], "900 K": [-599, -448, -255, -96]}, "seebeck_coefficient_with_scattering_by_density_of_states_microvolt_per_K": {"300 K": [-454, -260, -95, -1], "600 K": [-539, -342, -153, -15], "900 K": [-491, -388, -195, -37]}, "seebeck_coefficient_by_axis_microvolt_per_K": {"best conducting": {"300 K": [-506, -310, -130, -34], "600 K": [-593, -395, -204, -63], "900 K": [-617, -447, -253, -89]}, "second": {"300 K": [-493, -297, -118, -41], "600 K": [-580, -382, -194, -74], "900 K": [-537, -442, -251, -107]}, "third": {"300 K": [-502, -307, -134, -60], "600 K": [-609, -412, -226, -105], "900 K": [-589, -485, -295, -143]}}, "conductivity_over_relaxation_time_1e18_per_ohm_m_s": {"300 K": [0.064, 0.64, 6.1, 42], "600 K": [0.057, 0.57, 5.5, 40], "900 K": [0.053, 0.5, 4.9, 37]}, "conductivity_over_relaxation_time_by_axis_1e18_per_ohm_m_s": {"best conducting": {"300 K": [0.14, 1.4, 14, 96], "600 K": [0.13, 1.3, 12, 90], "900 K": [0.12, 1.1, 11, 81]}, "second": {"300 K": [0.043, 0.42, 3.7, 23], "600 K": [0.035, 0.35, 3.2, 22], "900 K": [0.032, 0.29, 2.8, 21]}, "third": {"300 K": [0.0086, 0.085, 0.8, 8.1], "600 K": [0.0081, 0.081, 0.8, 8.3], "900 K": [0.0089, 0.081, 0.81, 8.4]}}, "undoped_seebeck_coefficient_microvolt_per_K": {"600 K": -12, "900 K": 9}, "undoped_seebeck_coefficient_with_scattering_by_density_of_states_microvolt_per_K": {"600 K": 347, "900 K": 293}, "undoped_seebeck_coefficient_by_axis_microvolt_per_K": {"best conducting": {"600 K": -282, "900 K": -186}, "second": {"600 K": 402, "900 K": 308}, "third": {"600 K": 228, "900 K": 170}}, "undoped_conductivity_over_relaxation_time_1e18_per_ohm_m_s": {"600 K": 0.0004, "900 K": 0.018}, "undoped_conductivity_over_relaxation_time_by_axis_1e18_per_ohm_m_s": {"best conducting": {"600 K": 0.0007, "900 K": 0.032}, "second": {"600 K": 0.00041, "900 K": 0.018}, "third": {"600 K": 8.1e-05, "900 K": 0.0041}}, "undoped_carriers_of_each_sign_per_cm3": {"600 K": 3400000000000000.0, "900 K": 1.7e+17}, "fermi_level_above_the_conduction_band_bottom_eV": {"300 K": [-0.09, -0.03, 0.06, 0.28], "600 K": [-0.23, -0.11, 0.02, 0.26], "900 K": [-0.4, -0.22, -0.03, 0.24]}, "conductivity_mass_in_electron_masses": {"300 K": [0.44, 0.44, 0.47, 0.67], "600 K": [0.49, 0.49, 0.51, 0.71], "900 K": [0.56, 0.56, 0.58, 0.76]}, "seebeck_mass_in_electron_masses": {"300 K": [1.1, 1.1, 1.1, 1.2], "600 K": [1.1, 1.1, 1.1, 1.2], "900 K": [1.1, 1.1, 1.1, 1.1]}, "highest_power_factor_over_relaxation_time_1e10_W_per_m_K2_s": {"300 K": 10, "600 K": 25, "900 K": 40}, "doping_at_that_power_factor_per_cm3": {"300 K": 7e+19, "600 K": 2e+20, "900 K": 4e+20}, "seebeck_coefficient_at_that_power_factor_microvolt_per_K": {"300 K": -149, "600 K": -148, "900 K": -154}, "gap_of_these_bands_eV": 1.02}, "ground_state": {"method": "r²SCAN+rVV10", "program": "dft", "energy_above_hull_meV_per_atom": 83, "magnetic_order": "none"}, "notes_on_the_results": {"notes": ["The bands are r²SCAN's, corrected by a fit to HSE06's own levels at 40 k-points. Near the edges the fit misses a point that is left out of it by about 3 meV, on average.", "The bands have a gap of 1.02 eV, against a gap of 0.82 eV in r²SCAN with spin–orbit coupling.", "Within 0.3 eV of their bottom, the conduction bands have minima at a point near k = (0.22, −0.51, 0.29) (2 valleys) and at a point near k = (0.19, 0.47, −0.31) (2 valleys, 0.22 eV higher). Here k is in the reciprocal axes of the conventional cell. Valleys with a barrier of under 15 meV between them count as one.", "The undoped crystal's own electrons and holes change the coefficient by 10 μV/K or more up to 10¹⁸ per cm³ at 900 K, and the second set's often at heavier doping and lower temperature too. Those values hang on the gap, and on giving electrons and holes the same relaxation time.", "The undoped values hang on the gap, and the coefficient above all on the assumption that electrons and holes have the same relaxation time. At 600 K the two sets disagree even in its sign, so the bands alone don't settle it. At 600 K they hold only for a perfect crystal, since a real one's defects can outnumber so few carriers. At 300 K the gap is too wide for the sums to give them.", "The remaining notes are on the crystal's structure and ground state.", "The crystal's strongest bonds, judged by their lengths, formed layers before its relaxation, and now form a three-dimensional network.", "At its size, the gap in r²SCAN+rVV10 is typically 20 to 40% too narrow, by our tests, and can be under half the real one."]}, "run_times": {"this_property": ["r²SCAN single point (12 atoms, 48 k-points): 10 s on 4 vCPUs (Intel Xeon).", "r²SCAN single point (12 atoms, 144 k-points): 9 s on 16 vCPUs (AMD EPYC).", "r²SCAN single point with band energies, 3 runs (12 atoms, 90 k-points): from 9 s (bands at 61 k-points) to 11 s (bands at 252 k-points) on 16 vCPUs (AMD EPYC), summing to 29 s.", "r²SCAN+SOC single point with band energies, 8 runs (12 atoms, 80 k-points): from 17 s (bands at 10 k-points) to 53 s (bands at 132 k-points) on 16 vCPUs (AMD EPYC), summing to 4.5 min.", "Gaussian-process model of a hybrid's correction to the bands, 3 runs: 2 to 3 s each on 4 vCPUs (Intel Xeon), summing to 7 s.", "HSE06+SOC single point with band energies, 2 runs (12 atoms, 18 k-points, light settings): 89 s (bands at 12 k-points) and 1.7 min (bands at 18 k-points) on 16 vCPUs (AMD EPYC).", "BoltzTraP2, band interpolation and Boltzmann transport (12 atoms, 6 bands, 596 irreducible k-points): 6 s on 4 vCPUs (Intel Xeon).", "BoltzTraP2, band interpolation and search for valleys (12 atoms, 6 bands, 596 irreducible k-points): 5 s on 4 vCPUs (Intel Xeon).", "Together these used 2.2 vCPU-hours."]}}